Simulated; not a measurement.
{"subject": "Diffusion of F along the coincidence interface of Ir(111) with Ta-terminated WC-type TaN(0001)", "series": ["Solutes and the host's own atoms diffusing along the coincidence interface of Ir(111) with Ta-terminated WC-type TaN(0001), in which the moving element changes", "Diffusion of F along interfaces of Ir (fcc), in which the liner or cap changes"], "method": "Plane-wave PAW r²SCAN, at a cutoff of 570 eV, with no spin–orbit coupling, zero-point energy, tunnelling or entropy. The periodic cell has 187 sites and one defect, 10.9 Å from its images. Its size is fixed, as are the atoms at its second interface, 13.4 Å away through the Ir and 10.9 Å on the other side. The perfect crystal's cell has 108 sites, and meshes that are about as dense. A learned potential proposed the defect's forms and the hops between them, some of several atoms at once, from 4.5 Å into the Ir, where heights are negative, to 1.0 Å beyond the interface. The guest wasn't tried on the sites of the TaN or inside that, where it may lie lower. An optimiser of ours then relaxed on r²SCAN's forces the forms that might be lowest, and the forms and saddles of the lowest routes, aiming at 0.03 eV/Å, on 4 k-points and with a Gaussian smearing of 0.25 eV. Those runs had no spin. It passed by those of the host's hops that the potential, corrected by the case's DFT results, put about 0.3 eV or more under their route's top. Hops in which atoms pass from site to site in a ring round the cell were left out. Each relaxed hop was traced from end to end, in steps that move no atom by more than about 1 Å, so a short one may have no points but its ends and its top. No frequencies were calculated. Each energy is a single point on 25 k-points, with a search for lower electronic states, extrapolated from a smearing of 0.15 eV. There the program solves a few k-points and interpolates to the rest, and the search's trials take a coarser mesh. The other methods are such single points on r²SCAN's deciding structures, on 25 k-points, scaled to their own volume of Ir: PBEsol (510 eV, lengths × 0.9959) and RPBE (510 eV, lengths × 1.011). Lengths, charges and moments are r²SCAN's. A route is a chain of hops that carries F on without end, at least partly along the named direction, and its migration barrier is its highest point over that defect's lowest form. A guest and its vacancy or extra atom travel together, within about half the cell's width, so routes on which they part are left out. Each activation energy counts from the lowest state in its own cell, so where the interface binds the mover it can have a higher one than the crystal and still carry more. An activation energy adds the cost of forming that defect from the lowest state of F in the same cell, with the host's atoms taken from or given to the perfect crystal.", "known_errors": "In random cases without a gap, a second search, twice as hard and on another potential, changed the easiest direction's value by 0.03 eV on average (2% of the mean value), and by over 0.1 eV in 4 of 32, and the other direction's by 0.02 eV on average (1% of the mean value), and by over 0.1 eV in 3 of 32. In tests, mostly of metals' grain boundaries, a new search in a cell of about twice the area changed the easiest direction's value by 0.15 eV on average (8% of the mean value), and by over 0.1 eV in 7 of 12, and the other direction's by 0.13 eV on average (6% of the mean value), and by over 0.1 eV in 3 of 11. One ordered boundary or interface at 0 K isn't a real one, which is more disordered and has many routes.", "lab_check": "This sort missed its lab check, of activation energies along wires' interfaces. Differences between liners or caps were off by 0.39 eV, or 128% of their measured size. Real liners and caps are often amorphous, and ours are crystals.", "clean_interface": {"method": "r²SCAN", "surface_cells_of_wire_and_partner": [16, 13], "angle_between_their_shortest_lattice_vectors_deg": 13.9, "wire_strain_percent": 0, "partner_principal_strains_percent": [2.7, 2.7], "wire_thickness_A": 13.4, "partner_thickness_A": 10.9, "wire_atoms_in_a_full_layer": 16, "wire_atoms_added_at_the_interface": 0, "wires_outer_layers": [{"atoms": 16, "spacing_from_the_partners_first_layer_A": 2.27}], "pairs_across_the_interface": {"Ir-N": {"shortest_A": 3.61}, "Ir-Ta": {"shortest_A": 2.5, "within_3.73_A": {"pairs_per_nm2": 52.7, "mean_A": 3.01}}}, "work_of_separation_J_m2": 6.1, "work_of_parting_one_layer_within_the_wire_J_m2": 3.76, "found_by": "learned potentials' searches over translations and the number of the wire's atoms, with the lowest forms relaxed in r²SCAN. The orientation and termination were chosen, and the interface was kept sharp."}, "doubts": ["Some of these results are doubtful; see the notes after them."], "in_the_perfect_crystal": [{"defect": "F on a site", "searched": {"PET-MAD": {"starts": 5, "forms": 2}, "r²SCAN": {"forms": 1}}, "forms": [{"form": "A", "F": {"neighbours_A": {"Ir": [2.34, 2.34, 2.34]}, "next_atom_beyond_those_A": 2.79, "Voronoi_volume_A3": 14.2, "from_the_nearest_Ir_site_A": 0.56, "Bader_charge_e": -0.66}, "over_the_lowest_form_eV": {"r²SCAN": 0.0}}], "lowest_form_over_the_lowest_state_of_F_here_eV": {"r²SCAN": 0.0, "PBEsol": 0.0, "RPBE": 0.0}}, {"defect": "F in place of Ir, with one Ir vacancy", "searched": {"PET-MAD": {"starts": 24, "forms": 6, "paths": 113}, "r²SCAN": {"forms": 1, "paths": 1, "further_tops_looked_at": 3}}, "forms": [{"form": "A", "F": {"neighbours_A": {"Ir": [2.09, 2.09]}, "next_atom_beyond_those_A": 2.74, "Voronoi_volume_A3": 17.2, "from_the_nearest_Ir_site_A": 1.43, "Bader_charge_e": -0.64}, "emptiest_Ir_site_before_it_was_emptied": {"neighbours_A": {"Ir": [2.72, 2.72, 2.72, 2.72, 2.72, 2.72, 2.72, 2.72, 2.72, 2.72, 2.72, 2.72]}, "next_atom_beyond_those_A": 3.84, "Voronoi_volume_A3": 14.2}, "nearest_atom_to_that_site_now_A": 1.43, "F_to_that_A": 1.43, "over_the_lowest_form_eV": {"r²SCAN": 0.0}}], "lowest_form_over_the_lowest_state_of_F_here_eV": {"r²SCAN": 0.3, "PBEsol": 0.64, "RPBE": 0.31}, "main_hops": [{"hop": 1, "between_forms": ["A", "A"], "atoms_that_move_A": [["Ir", 2.79], ["F", 1.5]], "F_at_the_top": {"neighbours_A": {"Ir": [2.04]}, "next_atom_beyond_those_A": 2.57, "Voronoi_volume_A3": 13.5, "Bader_charge_e": -0.67}, "top_over_its_two_ends_eV": {"r²SCAN": [2.64, 2.64]}, "top_over_the_lowest_form_eV": {"r²SCAN": 2.64}}], "lowest_route_in_any_direction": {"hops_in_a_repeat": 4, "repeat_A": 2.72, "highest_hop": 1, "migration_barrier_eV": {"r²SCAN": 2.64, "PBEsol": 2.63, "RPBE": 2.5}}}, {"defect": "F as an interstitial", "searched": {"PET-MAD": {"starts": 23, "forms": 2, "paths": 10}, "r²SCAN": {"forms": 1, "paths": 2, "further_tops_looked_at": 2}}, "forms": [{"form": "A", "F": {"neighbours_A": {"Ir": [2.01, 2.01, 2.01, 2.01]}, "next_atom_beyond_those_A": 3.17, "Voronoi_volume_A3": 11.3, "Bader_charge_e": -0.66}, "over_the_lowest_form_eV": {"r²SCAN": 0.0}}], "lowest_form_over_the_lowest_state_of_F_here_eV": {"r²SCAN": 2.28, "PBEsol": 2.54, "RPBE": 2.42}, "main_hops": [{"hop": 1, "between_forms": ["A", "A"], "atoms_that_move_A": [["F", 1.92]], "F_at_the_top": {"neighbours_A": {"Ir": [1.98, 2.0, 2.21, 2.22, 2.44, 2.45]}, "next_atom_beyond_those_A": 2.9, "Voronoi_volume_A3": 10.4, "Bader_charge_e": -0.69}, "top_over_its_two_ends_eV": {"r²SCAN": [1.59, 1.59]}, "top_over_the_lowest_form_eV": {"r²SCAN": 1.59}}], "lowest_route_in_any_direction": {"hops_in_a_repeat": 2, "repeat_A": 2.72, "highest_hop": 1, "migration_barrier_eV": {"r²SCAN": 1.59, "PBEsol": 1.3, "RPBE": 1.27}}}], "at_the_interface": [{"defect": "F on a site", "searched": {"PET-MAD": {"starts": 28, "forms": 12}, "r²SCAN": {"forms": 2}}, "forms": [{"form": "A", "F": {"height_A": 0.51, "neighbours_A": {"Ta": [2.03, 2.04, 2.11]}, "next_atom_beyond_those_A": 2.7, "Voronoi_volume_A3": 14.7, "from_the_nearest_Ir_site_A": 1.66, "Bader_charge_e": -0.8}, "over_the_lowest_form_eV": {"r²SCAN": 0.0}}], "lowest_form_over_the_lowest_state_of_F_here_eV": {"r²SCAN": 1.54, "PBEsol": 1.77, "RPBE": 1.45}}, {"defect": "F in place of Ir, with one Ir vacancy", "searched": {"PET-MAD": {"starts": 292, "forms": 280, "paths": 326}, "r²SCAN": {"forms": 20, "paths": 16, "further_tops_looked_at": 10}}, "forms": [{"form": "A", "F": {"height_A": 0.42, "neighbours_A": {"Ta": [2.07, 2.12, 2.2]}, "next_atom_beyond_those_A": 2.56, "Voronoi_volume_A3": 15.7, "from_the_nearest_Ir_site_A": 2.27, "Bader_charge_e": -0.81}, "emptiest_Ir_site_before_it_was_emptied": {"height_A": -1.29, "neighbours_A": {"Ta": [2.5], "Ir": [2.66, 2.66, 2.66, 2.69, 2.69, 2.7, 2.71, 2.74, 2.76]}, "next_atom_beyond_those_A": 3.48, "Voronoi_volume_A3": 14.7}, "nearest_atom_to_that_site_now_A": 2.28, "F_to_that_A": 2.28, "over_the_lowest_form_eV": {"r²SCAN": 0.0}}, {"form": "B", "F": {"height_A": 0.45, "neighbours_A": {"Ta": [2.03, 2.04, 2.13]}, "next_atom_beyond_those_A": 2.74, "Voronoi_volume_A3": 14.9, "from_the_nearest_Ir_site_A": 1.6, "Bader_charge_e": -0.8}, "emptiest_Ir_site_before_it_was_emptied": {"height_A": -1.1, "neighbours_A": {"Ta": [2.61, 2.84, 3.19], "Ir": [2.63, 2.66, 2.74, 2.75, 2.75, 2.76, 2.77, 2.82, 2.82]}, "next_atom_beyond_those_A": 3.72, "Voronoi_volume_A3": 15.0}, "nearest_atom_to_that_site_now_A": 2.36, "F_to_that_A": 5.48, "over_the_lowest_form_eV": {"r²SCAN": 1.65}}, {"form": "C", "F": {"height_A": 0.39, "neighbours_A": {"Ta": [2.04, 2.06, 2.13]}, "next_atom_beyond_those_A": 2.75, "Voronoi_volume_A3": 15.9, "from_the_nearest_Ir_site_A": 1.53, "Bader_charge_e": -0.8}, "emptiest_Ir_site_before_it_was_emptied": {"height_A": -1.1, "neighbours_A": {"Ir": [2.63, 2.69, 2.69, 2.73, 2.76, 2.77, 2.78, 2.81, 2.9], "Ta": [2.71, 2.72, 3.11]}, "next_atom_beyond_those_A": 3.87, "Voronoi_volume_A3": 14.9}, "nearest_atom_to_that_site_now_A": 2.44, "F_to_that_A": 2.94, "over_the_lowest_form_eV": {"r²SCAN": 1.96}}, {"form": "D", "F": {"height_A": -0.14, "neighbours_A": {"Ta": [2.04, 2.22, 2.33], "Ir": [2.35]}, "next_atom_beyond_those_A": 2.72, "Voronoi_volume_A3": 17.0, "from_the_nearest_Ir_site_A": 1.48, "Bader_charge_e": -0.77}, "emptiest_Ir_site_before_it_was_emptied": {"height_A": -1.1, "neighbours_A": {"Ir": [2.63, 2.69, 2.69, 2.73, 2.76, 2.77, 2.78, 2.81, 2.9], "Ta": [2.71, 2.72, 3.11]}, "next_atom_beyond_those_A": 3.87, "Voronoi_volume_A3": 14.9}, "nearest_atom_to_that_site_now_A": 2.11, "F_to_that_A": 2.11, "over_the_lowest_form_eV": {"r²SCAN": 2.01}}], "lowest_form_over_the_lowest_state_of_F_here_eV": {"r²SCAN": 1.74, "PBEsol": 2.03, "RPBE": 1.58}, "main_hops": [{"hop": 1, "between_forms": ["D", "C"], "atoms_that_move_A": [["F", 1.72]], "F_at_the_top": {"height_A": -0.27, "neighbours_A": {"Ta": [2.01, 2.27, 2.64], "Ir": [2.54]}, "next_atom_beyond_those_A": 2.96, "Voronoi_volume_A3": 17.4, "Bader_charge_e": -0.79}, "top_over_its_two_ends_eV": {"r²SCAN": [0.7, 0.75]}, "top_over_the_lowest_form_eV": {"r²SCAN": 2.71}}, {"hop": 2, "between_forms": ["B", "C"], "atoms_that_move_A": [["Ir", 2.16]], "Ir_at_the_top": {"height_A": -0.91, "neighbours_A": {"Ta": [2.55, 2.59], "Ir": [2.6, 2.66, 2.68]}, "next_atom_beyond_those_A": 2.96, "Voronoi_volume_A3": 18.7, "Bader_charge_e": -0.68}, "top_over_its_two_ends_eV": {"r²SCAN": [1.17, 0.86]}, "top_over_the_lowest_form_eV": {"r²SCAN": 2.82}}], "lowest_route_along_[-101]": {"highest_hop": 2, "migration_barrier_eV": {"r²SCAN": 2.82, "PBEsol": 2.98, "RPBE": 2.62}}, "lowest_route_along_[1-21]": {"highest_hop": 2, "migration_barrier_eV": {"r²SCAN": 2.82, "PBEsol": 2.98, "RPBE": 2.62}}}, {"defect": "F as an interstitial", "searched": {"PET-MAD": {"starts": 121, "forms": 40, "paths": 57}, "r²SCAN": {"forms": 5, "paths": 6, "further_tops_looked_at": 1}}, "forms": [{"form": "A", "F": {"height_A": 1.03, "neighbours_A": {"Ta": [2.05, 2.05, 2.05]}, "next_atom_beyond_those_A": 2.43, "Voronoi_volume_A3": 11.4, "Bader_charge_e": -0.8}, "over_the_lowest_form_eV": {"r²SCAN": 0.0}}, {"form": "B", "F": {"height_A": 1.08, "neighbours_A": {"Ta": [2.02, 2.03, 2.03]}, "next_atom_beyond_those_A": 2.36, "Voronoi_volume_A3": 11.0, "Bader_charge_e": -0.79}, "over_the_lowest_form_eV": {"r²SCAN": 0.78}}, {"form": "C", "F": {"height_A": 1.26, "neighbours_A": {"Ta": [1.98, 1.99, 2.0], "N": [2.26, 2.35, 2.38]}, "next_atom_beyond_those_A": 2.75, "Voronoi_volume_A3": 10.2, "Bader_charge_e": -0.78}, "over_the_lowest_form_eV": {"r²SCAN": 1.52}}, {"form": "D", "F": {"height_A": 0.39, "neighbours_A": {"Ta": [2.02, 2.03, 2.07], "Ir": [2.07], "N": [2.33]}, "next_atom_beyond_those_A": 2.69, "Voronoi_volume_A3": 10.7, "Bader_charge_e": -0.8}, "over_the_lowest_form_eV": {"r²SCAN": 3.26}}, {"form": "E", "F": {"height_A": 0.39, "neighbours_A": {"Ta": [2.01, 2.03, 2.08], "Ir": [2.02], "N": [2.34]}, "next_atom_beyond_those_A": 2.69, "Voronoi_volume_A3": 10.8, "Bader_charge_e": -0.8}, "over_the_lowest_form_eV": {"r²SCAN": 3.44}}], "lowest_form_over_the_lowest_state_of_F_here_eV": {"r²SCAN": 0.0, "PBEsol": 0.0, "RPBE": 0.0}, "main_hops": [{"hop": 1, "between_forms": ["B", "D"], "atoms_that_move_A": [["F", 1.93]], "F_at_the_top": {"height_A": 0.55, "neighbours_A": {"Ta": [2.05, 2.07, 2.1], "Ir": [2.23], "N": [2.28]}, "next_atom_beyond_those_A": 2.65, "Voronoi_volume_A3": 11.3, "Bader_charge_e": -0.81}, "top_over_its_two_ends_eV": {"r²SCAN": [2.66, 0.19]}, "top_over_the_lowest_form_eV": {"r²SCAN": 3.45}}, {"hop": 2, "between_forms": ["E", "B"], "atoms_that_move_A": [["F", 1.83]], "F_at_the_top": {"height_A": 0.47, "neighbours_A": {"Ta": [1.99, 2.02, 2.28], "Ir": [2.03], "N": [2.32]}, "next_atom_beyond_those_A": 2.83, "Voronoi_volume_A3": 11.5, "Bader_charge_e": -0.8}, "top_over_its_two_ends_eV": {"r²SCAN": [0.19, 2.84]}, "top_over_the_lowest_form_eV": {"r²SCAN": 3.62}}, {"hop": 3, "between_forms": ["C", "D"], "atoms_that_move_A": [["F", 1.95]], "F_at_the_top": {"height_A": 0.55, "neighbours_A": {"Ta": [1.97, 1.99, 2.46], "Ir": [2.07], "N": [2.31]}, "next_atom_beyond_those_A": 2.92, "Voronoi_volume_A3": 11.5, "Bader_charge_e": -0.79}, "top_over_its_two_ends_eV": {"r²SCAN": [2.16, 0.42]}, "top_over_the_lowest_form_eV": {"r²SCAN": 3.68}}, {"hop": 4, "between_forms": ["C", "E"], "atoms_that_move_A": [["F", 1.86]], "F_at_the_top": {"height_A": 0.6, "neighbours_A": {"Ta": [2.01, 2.04, 2.13], "Ir": [2.2], "N": [2.27]}, "next_atom_beyond_those_A": 2.73, "Voronoi_volume_A3": 10.9, "Bader_charge_e": -0.81}, "top_over_its_two_ends_eV": {"r²SCAN": [2.24, 0.32]}, "top_over_the_lowest_form_eV": {"r²SCAN": 3.75}}], "lowest_route_along_[-101]": {"hops_in_a_repeat": 6, "repeat_A": {"[-101]": 5.44, "[1-21]": 9.42}, "highest_hop": 4, "migration_barrier_eV": {"r²SCAN": 3.75, "PBEsol": 3.54, "RPBE": 3.46}}, "lowest_route_along_[1-21]": {"hops_in_a_repeat": 6, "repeat_A": {"[-101]": 5.44, "[1-21]": 9.42}, "highest_hop": 4, "migration_barrier_eV": {"r²SCAN": 3.75, "PBEsol": 3.54, "RPBE": 3.46}}}], "result": {"in the perfect crystal": {"carried_in_r²SCAN_by": "F in place of Ir, with one Ir vacancy", "activation_energy_eV": {"r²SCAN": 2.94, "PBEsol": 3.27, "RPBE": 2.81}}, "along [-101]": {"carried_in_r²SCAN_by": "F as an interstitial", "activation_energy_eV": {"r²SCAN": 3.75, "PBEsol": 3.54, "RPBE": 3.46}}, "along [1-21]": {"carried_in_r²SCAN_by": "F as an interstitial", "activation_energy_eV": {"r²SCAN": 3.75, "PBEsol": 3.54, "RPBE": 3.46}}, "segregation_energy_eV_negative_if_bound": {"r²SCAN": -4.25, "PBEsol": -4.11, "RPBE": -3.83}, "easiest_top_over_the_lowest_state_in_the_perfect_crystal_eV": {"r²SCAN": -0.5, "PBEsol": -0.57, "RPBE": -0.37}, "easiest_direction_less_the_perfect_crystal_eV": {"r²SCAN": 0.82, "PBEsol": 0.27, "RPBE": 0.65}, "agreement": "The methods agree on the sign. In r²SCAN, PBEsol and RPBE the activation energy is higher along the interface. They span 0.55 eV, or 67% of the largest.", "with_the_segregation_energy_counted": {"about": "That difference plus the segregation energy is the change in the activation energy of the flux of F, while it's dilute and in equilibrium with the perfect crystal. A strongly bound one soon fills its sites, and then gains less.", "easiest_direction_less_the_perfect_crystal_eV": {"r²SCAN": -3.43, "PBEsol": -3.84, "RPBE": -3.18}, "agreement": "The methods agree on the sign. In r²SCAN, PBEsol and RPBE that flux has a lower activation energy along the interface. They span 0.66 eV, or 17% of the largest."}, "log10_rates": {"about": "The common logarithm of (kT/h) exp(−E/kT), per second, with that activation energy as E. The prefactor is assumed, and entropies and correlation are left out, so it may be off by a few powers of ten.", "at_100_C": {"easiest direction": {"r²SCAN": -37.8, "PBEsol": -34.9, "RPBE": -33.8, "spread": 4.0}, "perfect crystal": {"r²SCAN": -26.8, "PBEsol": -31.3, "RPBE": -25.1, "spread": 6.2}}, "at_400_C": {"easiest direction": {"r²SCAN": -14.9, "PBEsol": -13.4, "RPBE": -12.8, "spread": 2.1}, "perfect crystal": {"r²SCAN": -8.9, "PBEsol": -11.3, "RPBE": -7.9, "spread": 3.4}}}}, "structures": {"of": "F as an interstitial, at the interface, relaxed in r²SCAN", "cell_A": [[10.8748, 0.0, 0.0], [-5.4374, 9.4178, 0.0], [-5.4374, 3.1393, 24.319]], "interface_at_z_A": 12.16, "symbols": "Ir Ir Ir Ir Ir Ir Ir Ir Ir Ir Ir Ir Ir Ir Ir Ir N N N N N N N N N N N N N Ta Ta Ta Ta Ta Ta Ta Ta Ta Ta Ta Ta Ta Ir Ir Ir Ir Ir Ir Ir Ir Ir Ir Ir Ir Ir Ir Ir Ir Ir Ir Ir Ir Ir Ir Ir Ir Ir Ir Ir Ir Ir Ir Ir Ir Ir Ir Ir Ir Ir Ir Ir Ir Ir Ir Ir Ir Ir Ir Ir Ir Ir Ir Ir Ir Ir Ir Ir Ir Ir Ir Ir Ir Ir Ir Ir Ir Ir Ir Ir Ir Ir Ir Ir Ir Ir Ir Ir Ir Ir Ir Ir Ir Ta Ta Ta Ta Ta Ta Ta Ta Ta Ta Ta Ta Ta N N N N N N N N N N N N N Ta Ta Ta Ta Ta Ta Ta Ta Ta Ta Ta Ta Ta N N N N N N N N N N N N N Ta Ta Ta Ta Ta Ta Ta Ta Ta Ta Ta Ta Ta F", "lowest_form_A": [[-5.08, 3.49, 24.31], [-6.48, 5.9, 24.12], [-8.05, 8.19, 24.1], [-9.35, 10.52, 24.31], [-2.43, 3.3, 24.31], [-3.69, 5.77, 24.18], [-5.12, 8.14, 24.12], [-6.58, 10.38, 24.18], [0.36, 3.32, 24.12], [-1.06, 5.6, 24.1], [-2.48, 8.16, 24.12], [-3.82, 10.44, 24.12], [3.12, 3.53, 24.1], [1.63, 5.77, 24.04], [0.14, 8.1, 24.12], [-1.15, 10.58, 24.18], [-4.27, 4.31, 20.46], [-6.35, 6.48, 20.42], [3.69, 3.58, 20.42], [2.5, 8.65, 20.42], [1.63, 5.77, 20.4], [0.8, 2.9, 20.42], [0.4, 10.81, 20.46], [-0.44, 7.93, 20.42], [-1.3, 5.08, 20.42], [-7.56, 11.61, 20.46], [-2.55, 10.1, 20.45], [-3.4, 7.22, 20.45], [-5.48, 9.41, 20.45], [-2.58, 3.98, 21.91], [-4.75, 5.97, 21.91], [5.28, 3.02, 21.91], [-6.69, 8.13, 21.9], [3.24, 5.23, 21.88], [-3.04, 11.8, 21.9], [-8.69, 10.31, 21.91], [1.29, 7.44, 21.88], [0.36, 4.65, 21.88], [-5.88, 11.2, 21.91], [-0.79, 9.56, 21.91], [-1.69, 6.8, 21.9], [-3.81, 8.91, 21.89], [-3.81, 8.91, 2.2], [0.28, 1.9, 2.13], [-1.12, 4.22, 2.1], [-2.5, 6.54, 2.13], [-1.05, 8.87, 2.13], [3.03, 1.81, 2.13], [1.65, 4.2, 2.08], [0.26, 6.54, 2.08], [1.66, 8.93, 2.1], [5.73, 1.82, 2.09], [4.35, 4.17, 2.1], [2.98, 6.58, 2.08], [4.36, 8.96, 2.13], [8.43, 1.88, 2.09], [7.04, 4.19, 2.09], [5.65, 6.54, 2.13], [-2.44, 8.12, 4.35], [1.63, 1.07, 4.35], [0.28, 3.44, 4.31], [-1.08, 5.78, 4.32], [0.29, 8.11, 4.31], [4.36, 1.05, 4.32], [2.98, 3.42, 4.32], [1.63, 5.77, 4.3], [2.99, 8.12, 4.32], [7.08, 1.06, 4.3], [5.7, 3.41, 4.3], [4.32, 5.76, 4.31], [-5.18, 8.12, 4.35], [-1.08, 1.08, 4.32], [-2.45, 3.43, 4.3], [-3.83, 5.76, 4.32], [-1.07, 7.34, 6.55], [-2.45, 9.7, 6.54], [1.62, 2.65, 6.55], [0.28, 4.99, 6.55], [1.63, 7.33, 6.55], [0.27, 9.7, 6.52], [4.33, 2.65, 6.51], [2.98, 4.99, 6.55], [4.34, 7.32, 6.54], [2.99, 9.67, 6.51], [7.07, 2.63, 6.49], [5.71, 4.99, 6.52], [-3.8, 7.34, 6.54], [-5.18, 9.69, 6.54], [-1.09, 2.63, 6.52], [-2.42, 5.0, 6.51], [0.26, 6.55, 8.79], [-1.11, 8.94, 8.76], [2.96, 1.86, 8.75], [1.64, 4.2, 8.79], [2.99, 6.56, 8.79], [1.59, 8.88, 8.72], [5.67, 1.88, 8.67], [4.34, 4.25, 8.72], [5.74, 6.56, 8.76], [4.35, 8.88, 8.75], [8.42, 1.8, 8.67], [7.11, 4.22, 8.67], [-2.43, 6.57, 8.75], [-3.81, 8.91, 8.74], [0.26, 1.81, 8.76], [-1.05, 4.18, 8.72], [1.63, 5.77, 11.18], [0.18, 8.1, 11.07], [-1.09, 10.6, 11.02], [3.09, 3.53, 11.13], [4.37, 5.86, 11.07], [2.84, 8.16, 11.13], [1.56, 10.48, 10.8], [5.74, 3.47, 10.8], [-3.71, 5.71, 11.03], [-5.13, 8.11, 11.03], [-6.63, 10.42, 11.02], [-2.42, 3.36, 10.8], [-1.05, 5.62, 11.13], [-2.45, 8.16, 11.03], [-3.84, 10.46, 11.03], [0.34, 3.35, 11.07], [-2.44, 4.16, 13.24], [-4.71, 5.98, 13.31], [5.06, 3.06, 13.24], [4.25, 8.1, 13.3], [3.23, 5.24, 13.33], [2.33, 2.34, 13.3], [2.26, 10.1, 13.24], [1.28, 7.42, 13.33], [0.37, 4.65, 13.33], [-0.45, 1.74, 13.31], [-0.82, 9.59, 13.31], [-1.7, 6.88, 13.3], [-3.81, 8.91, 13.28], [-4.24, 4.42, 14.78], [4.54, 6.48, 14.8], [3.67, 3.59, 14.78], [2.49, 8.63, 14.78], [1.63, 5.77, 14.82], [0.79, 2.9, 14.8], [0.3, 10.78, 14.78], [-0.44, 7.94, 14.8], [-1.28, 5.09, 14.78], [-2.04, 2.11, 14.78], [-2.56, 10.1, 14.75], [-3.4, 7.24, 14.75], [-5.47, 9.39, 14.75], [-2.56, 3.84, 16.14], [-4.65, 6.02, 16.18], [5.39, 3.11, 16.14], [-6.73, 8.18, 16.18], [3.3, 5.28, 16.19], [2.46, 2.39, 16.18], [2.05, 10.36, 16.14], [1.22, 7.46, 16.19], [0.37, 4.57, 16.19], [-5.89, 11.08, 16.18], [-0.88, 9.63, 16.18], [-1.72, 6.75, 16.18], [-3.81, 8.91, 16.16], [-4.23, 4.32, 17.6], [-6.32, 6.49, 17.61], [3.72, 3.58, 17.6], [2.48, 8.68, 17.6], [1.63, 5.77, 17.61], [0.79, 2.88, 17.61], [0.38, 10.84, 17.6], [-0.46, 7.94, 17.61], [-1.31, 5.05, 17.6], [-7.58, 11.57, 17.6], [-2.55, 10.11, 17.61], [-3.4, 7.22, 17.61], [-5.48, 9.4, 17.61], [-2.56, 3.85, 19.03], [-4.66, 6.01, 19.04], [5.39, 3.1, 19.03], [-6.73, 8.19, 19.03], [3.3, 5.28, 19.03], [-2.97, 11.8, 19.03], [-8.82, 10.36, 19.03], [1.22, 7.46, 19.03], [0.37, 4.57, 19.03], [-5.9, 11.1, 19.04], [-0.87, 9.63, 19.04], [-1.72, 6.74, 19.03], [-3.81, 8.91, 19.04], [1.63, 12.05, 13.19]], "top_of_the_easiest_route_A": [[-5.08, 3.49, 24.31], [-6.48, 5.9, 24.12], [-8.05, 8.19, 24.1], [-9.35, 10.52, 24.31], [-2.43, 3.3, 24.31], [-3.69, 5.77, 24.18], [-5.12, 8.14, 24.12], [-6.58, 10.38, 24.18], [0.36, 3.32, 24.12], [-1.06, 5.6, 24.1], [-2.48, 8.16, 24.12], [-3.82, 10.44, 24.12], [3.12, 3.53, 24.1], [1.63, 5.77, 24.04], [0.14, 8.1, 24.12], [-1.15, 10.58, 24.18], [-4.27, 4.31, 20.46], [-6.35, 6.48, 20.42], [3.69, 3.58, 20.42], [2.5, 8.65, 20.42], [1.63, 5.77, 20.4], [0.8, 2.9, 20.42], [0.4, 10.81, 20.46], [-0.44, 7.93, 20.42], [-1.3, 5.08, 20.42], [-7.56, 11.61, 20.46], [-2.55, 10.1, 20.45], [-3.4, 7.22, 20.45], [-5.48, 9.41, 20.45], [-2.58, 3.98, 21.91], [-4.75, 5.97, 21.91], [5.28, 3.02, 21.91], [-6.69, 8.13, 21.9], [3.24, 5.23, 21.88], [-3.04, 11.8, 21.9], [-8.69, 10.31, 21.91], [1.29, 7.44, 21.88], [0.36, 4.65, 21.88], [-5.88, 11.2, 21.91], [-0.79, 9.56, 21.91], [-1.69, 6.8, 21.9], [-3.81, 8.91, 21.89], [-3.83, 8.9, 2.19], [0.26, 1.89, 2.13], [-1.14, 4.2, 2.09], [-2.52, 6.53, 2.12], [-1.07, 8.85, 2.12], [3.01, 1.79, 2.12], [1.63, 4.19, 2.08], [0.24, 6.52, 2.08], [1.64, 8.91, 2.09], [5.72, 1.81, 2.08], [4.33, 4.15, 2.09], [2.96, 6.56, 2.08], [4.35, 8.95, 2.12], [8.41, 1.86, 2.09], [7.02, 4.17, 2.08], [5.64, 6.53, 2.12], [-2.46, 8.09, 4.33], [1.6, 1.05, 4.34], [0.24, 3.42, 4.31], [-1.12, 5.75, 4.31], [0.25, 8.08, 4.3], [4.33, 1.01, 4.3], [2.95, 3.39, 4.3], [1.6, 5.75, 4.29], [2.96, 8.1, 4.31], [7.05, 1.03, 4.3], [5.67, 3.38, 4.29], [4.3, 5.74, 4.3], [-5.21, 8.1, 4.34], [-1.12, 1.06, 4.32], [-2.48, 3.4, 4.3], [-3.86, 5.74, 4.31], [-1.12, 7.31, 6.54], [-2.49, 9.67, 6.52], [1.57, 2.62, 6.53], [0.23, 4.96, 6.55], [1.58, 7.3, 6.54], [0.22, 9.66, 6.5], [4.29, 2.61, 6.49], [2.93, 4.96, 6.52], [4.3, 7.29, 6.52], [2.94, 9.64, 6.51], [7.03, 2.6, 6.49], [5.68, 4.95, 6.5], [-3.84, 7.3, 6.52], [-5.22, 9.66, 6.52], [-1.14, 2.6, 6.52], [-2.46, 4.96, 6.52], [0.21, 6.51, 8.78], [-1.16, 8.9, 8.76], [2.91, 1.82, 8.71], [1.58, 4.16, 8.76], [2.91, 6.54, 8.73], [1.54, 8.86, 8.71], [5.62, 1.82, 8.66], [4.31, 4.18, 8.67], [5.71, 6.52, 8.7], [4.31, 8.85, 8.71], [8.36, 1.75, 8.7], [7.07, 4.16, 8.69], [-2.49, 6.52, 8.75], [-3.85, 8.87, 8.7], [0.2, 1.78, 8.74], [-1.12, 4.13, 8.76], [1.58, 5.74, 11.18], [0.09, 8.02, 11.1], [-1.2, 10.52, 10.98], [2.99, 3.43, 11.02], [4.29, 5.67, 10.75], [2.79, 8.14, 11.04], [1.44, 10.43, 10.88], [5.68, 3.4, 10.81], [-3.81, 5.67, 11.11], [-5.21, 8.07, 10.95], [-6.64, 10.36, 10.99], [-2.5, 3.27, 10.91], [-1.13, 5.59, 11.11], [-2.53, 8.1, 11.02], [-3.9, 10.42, 11.04], [0.26, 3.33, 11.02], [-2.56, 4.05, 13.3], [-4.71, 6.08, 13.44], [5.36, 3.05, 13.27], [4.26, 8.56, 13.25], [3.16, 4.95, 13.29], [2.39, 2.28, 13.29], [2.16, 10.45, 13.29], [1.3, 7.49, 13.3], [0.33, 4.66, 13.32], [-0.47, 1.88, 13.29], [-0.76, 9.6, 13.29], [-1.68, 6.85, 13.3], [-3.79, 8.94, 13.28], [-4.23, 4.38, 14.76], [4.67, 6.5, 14.98], [3.7, 3.56, 14.79], [2.53, 8.71, 14.75], [1.68, 5.77, 14.76], [0.8, 2.91, 14.79], [0.42, 10.85, 14.76], [-0.4, 7.96, 14.78], [-1.28, 5.12, 14.79], [-2.11, 2.25, 14.77], [-2.52, 10.11, 14.77], [-3.37, 7.24, 14.77], [-5.46, 9.47, 14.79], [-2.54, 3.88, 16.18], [-4.62, 6.03, 16.24], [5.41, 3.12, 16.17], [-6.7, 8.21, 16.17], [3.34, 5.3, 16.18], [2.48, 2.39, 16.17], [2.08, 10.39, 16.17], [1.25, 7.48, 16.16], [0.39, 4.59, 16.18], [-5.88, 11.13, 16.18], [-0.85, 9.64, 16.17], [-1.69, 6.76, 16.18], [-3.78, 8.94, 16.17], [-4.22, 4.32, 17.62], [-6.31, 6.51, 17.63], [3.74, 3.59, 17.6], [2.49, 8.69, 17.6], [1.65, 5.79, 17.59], [0.81, 2.89, 17.6], [0.4, 10.85, 17.6], [-0.44, 7.96, 17.6], [-1.29, 5.07, 17.61], [-7.56, 11.59, 17.61], [-2.53, 10.12, 17.61], [-3.37, 7.24, 17.62], [-5.46, 9.42, 17.61], [-2.56, 3.85, 19.05], [-4.65, 6.02, 19.06], [5.4, 3.11, 19.04], [-6.72, 8.2, 19.04], [3.31, 5.29, 19.02], [-2.96, 11.81, 19.03], [-8.81, 10.37, 19.04], [1.23, 7.47, 19.02], [0.38, 4.58, 19.02], [-5.89, 11.1, 19.04], [-0.86, 9.63, 19.04], [-1.71, 6.75, 19.04], [-3.8, 8.92, 19.04], [4.21, 6.58, 12.76]]}, "notes_on_the_results": {"doubts": ["For F in place of Ir, with one Ir vacancy, at the interface: the host can rebuild around it into a structure that is 1.95 eV lower in r²SCAN, at the relaxations' settings. That was set aside, so its forms here are only metastable, and a route through rebuilt ones might have a lower top."]}, "run_times": ["search for forms and paths on the learned potential PET-MAD, 24 runs (107 to 188 atoms): 2 to 1,270 s each on 8 vCPUs (AMD EPYC, Intel Xeon).", "search for forms and paths on the learned potential PET-MAD, 2 runs (186 to 188 atoms): 2,293 to 6,594 s each on 16 vCPUs (AMD EPYC).", "force constants on the learned potential PET-MAD, from which DFT's optimiser starts, 20 runs (186 to 188 atoms): 66 to 352 s each on 8 vCPUs (AMD EPYC, Intel Xeon).", "r²SCAN relaxations of forms, paths and saddles in the DFT code, 26 runs (186 to 188 atoms): 15 to 256 s each on one H100.", "r²SCAN single point, with a search for lower electronic states, in the DFT code, 20 runs (107 to 188 atoms): 45 to 134 s each on one H100.", "PBEsol stresses of the perfect crystal, for its lattice, in the DFT code (1 atoms): 5 s on 16 vCPUs (AMD EPYC).", "PBEsol single point, with a search for lower electronic states, in the DFT code, 10 runs (107 to 188 atoms): 24 to 64 s each on one H100.", "RPBE stresses of the perfect crystal, for its lattice, in the DFT code (1 atoms): 5 s on 16 vCPUs (AMD EPYC).", "RPBE single point, with a search for lower electronic states, in the DFT code, 10 runs (107 to 188 atoms): 27 to 57 s each on one H100.", "r²SCAN single point, with a search for lower electronic states, in the DFT code, 2 runs (108 to 187 atoms): 49 to 92 s each on one H200.", "r²SCAN relaxations of forms, paths and saddles in the DFT code, 9 runs (107 to 109 atoms): 158 to 3,020 s each on 8 vCPUs (AMD EPYC 9755, Intel Xeon).", "r²SCAN single point, with a search for lower electronic states, in the DFT code (108 atoms): 1,274 s on 16 vCPUs (Intel Xeon).", "PBEsol single point, with a search for lower electronic states, in the DFT code (108 atoms): 143 s on 16 vCPUs (Intel Xeon).", "RPBE single point, with a search for lower electronic states, in the DFT code (108 atoms): 128 s on 16 vCPUs (AMD EPYC).", "PBEsol single point, with a search for lower electronic states, in the DFT code (108 atoms): 22 s on one H200.", "RPBE single point, with a search for lower electronic states, in the DFT code (108 atoms): 22 s on one H200."]}